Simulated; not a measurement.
{"series": "N₂ molecules in amorphous In–Ga–Zn oxide (In:Ga:Zn = 2:2:1)", "what_changes": "the site", "about": "These values are gathered from the members' own records, and the series may have further members that aren't given here. A pair of members is compared in the methods that have both. The methods disagree on it if two put it in opposite orders, each by more than any stated margin, and it's otherwise too close to tell if one is within that margin. Signs are counted likewise. A percentage is null where the mean size is within the margin. Agreement between methods doesn't show that they're right.", "quantities": [{"quantity": "the barrier of the lowest hop found at charge 0 (N₂ moves to another place), in eV", "methods_and_checks": ["Plane-wave PAW DFT in our DFT code, in periodic amorphous cells of about 72 metal atoms that a learned potential quenched and r²SCAN relaxed. r²SCAN found the structures, and the hybrids are single points there. DD-PBE0 has 1/ε∞ of exact exchange, and HISS is a double range-separated hybrid. Each site is an O that was chosen beside its cell's widest void. \"HSE06, relaxed\" is no single point, but has each structure converged again in HSE06. At each charge DFT relaxed starting structures about the site. Where a first round of those gave a form of the wanted sort, with an even number of electrons, a learned potential proposed more. The lowest form of that sort was taken, which needn't be the lowest in the cell. Where hops were searched, it then settled, step by step, into any lower minimum that it reaches with its charge kept, either over less than 0.2 eV or, if that minimum is no hop away, by a way no higher than its lowest hop. The film wasn't annealed about it. Only whole, neutral N₂ was searched. The first starts lay within about 3.5 Å of the chosen O, and were followed wherever they relaxed to. No dispersion correction was added, which would lower a molecule's energy in the film. Its turning and rattling are treated as harmonic vibrations, which is crude in a wide void. A hop moves the defect by over 1.5 Å, or changes which anions are bonded to each other. It keeps its charge all the way, and in r²SCAN has a barrier back of at least 0.15 eV. Ways on which the charge leaves for a band weren't aimed at, and don't count. A hop may only cross the void that it's in, and leaving that can take several times as much, so the lowest doesn't show how mobile it is. It starts beside its cell's widest void, so the barriers to leaving that are probably higher than those between narrower places. A hop's barrier is r²SCAN's highest saddle over the start, with no zero-point energy or correction for images. Where it has several, those within 0.1 eV of that one were tested too, and some lower ones, as where its prefactor is large. Its rate adds the waiting time over any of them that lengthens the wait by a quarter or more in some method. An untested one may still be the slowest. A rate is along that one way, and counts no time in any minimum but the start. A hop's end may fall further. A single hop may be undone, so these aren't the activation energies of diffusion. A hop is a site's lowest of its sort in r²SCAN, even where the defect would sooner ionise. A site has no value where none of that sort was converged, and may have none where its search suggests a lower one, so those that have one needn't be typical. Nor has it one in a method in which the hop is shallow, with a filled level at its start or a counted saddle over the conduction edge or within 0.3 eV of it. Of a site's hops that end with the same sort of bonds among anions, only the lowest counts, and none does where a lower way was left unjoined. At 14 sites of seven such defects in two compositions, r²SCAN's search was repeated with about twice the starts and paths. Two, of F and Cl in an O's place, found lower starts and hadn't ended. Of the others' 14 lowest barriers, eight stayed within 0.05 eV, and six fell, by 3 to 23%, so a lower hop is often missed. Converged again in cells four times as large, in r²SCAN at the lower cutoff, 13 barriers moved by 0.06 eV (root mean square; 4% of their mean), and one of them by about 20%. Another, which moves 26 atoms, didn't converge there. At the same structures, 94 r²SCAN barriers, none of them O₂'s, differed in VASP by 0.05 eV (root mean square; 4% of their mean), and the oxide ion's by 9%. Against the RPA at the same structures, 131 barriers of F, Cl, N₂ and the oxide ion differed by 8% in r²SCAN, 4% in HSE06, 5% in DD-PBE0 and 14% in HISS (root mean squares, over their mean of 1.3 eV). These defects' prefactors weren't tested, and nor was the harmonic approximation. We know of no measured barrier or rate that is surely this defect's, so these values are unchecked."], "members": [{"member": "cell 1, site 76", "r²SCAN": 1.57, "HSE06": 1.63, "DD-PBE0": 1.64, "HISS": 1.77, "HSE06, relaxed": 1.61}, {"member": "cell 2, site 97", "r²SCAN": 2.03, "HSE06": 1.98, "DD-PBE0": 1.97, "HISS": 1.92}, {"member": "cell 3, site 99", "note": "It starts from a lower form than the first search's, into which it settled.", "r²SCAN": 1.01, "HSE06": 1.07, "DD-PBE0": 1.08, "HISS": 1.2, "HSE06, relaxed": 1.07}, {"member": "cell 4, site 149", "r²SCAN": 1.81, "HSE06": 1.87, "DD-PBE0": 1.86, "HISS": 1.88, "HSE06, relaxed": 1.88}, {"member": "cell 5, site 74", "note": "It starts from a lower form than the first search's, into which it settled.", "r²SCAN": 1.05, "HSE06": 1.13, "DD-PBE0": 1.15, "HISS": 1.24, "HSE06, relaxed": 1.13}, {"member": "cell 6, site 114", "note": "Its defect led to a lower form of the cell.", "r²SCAN": 1.4, "HSE06": 1.56, "DD-PBE0": 1.59, "HISS": 1.74, "HSE06, relaxed": 1.56}, {"member": "cell 8, site 142", "r²SCAN": 0.92, "HSE06": 0.86, "DD-PBE0": 0.85, "HISS": 0.84, "HSE06, relaxed": 0.85}], "agreement": {"margin": 0.05, "all methods": {"on_each_member's_sign": {"agree": 7, "disagree": 0}, "on_each_pair's_order": {"agree": 18, "disagree": 0, "too_close_to_tell": 3}}, "HSE06 against r²SCAN": {"on_each_member's_sign": {"agree": 7, "disagree": 0}, "on_each_pair's_order": {"agree": 20, "disagree": 0, "too_close_to_tell": 1}, "mean_difference": 0.0443, "mean_absolute_difference_as_percent_of_the_mean_size": 5.4, "mean_absolute_difference_in_changes_between_members_as_percent_of_their_mean_size": 16.9}, "DD-PBE0 against r²SCAN": {"on_each_member's_sign": {"agree": 7, "disagree": 0}, "on_each_pair's_order": {"agree": 19, "disagree": 0, "too_close_to_tell": 2}, "mean_difference": 0.05, "mean_absolute_difference_as_percent_of_the_mean_size": 6.2, "mean_absolute_difference_in_changes_between_members_as_percent_of_their_mean_size": 20.6}, "HISS against r²SCAN": {"on_each_member's_sign": {"agree": 7, "disagree": 0}, "on_each_pair's_order": {"agree": 18, "disagree": 0, "too_close_to_tell": 3}, "mean_difference": 0.114, "mean_absolute_difference_as_percent_of_the_mean_size": 12.1, "mean_absolute_difference_in_changes_between_members_as_percent_of_their_mean_size": 37.2}, "HSE06, relaxed against r²SCAN": {"on_each_member's_sign": {"agree": 6, "disagree": 0}, "on_each_pair's_order": {"agree": 13, "disagree": 0, "too_close_to_tell": 2}, "mean_difference": 0.0567, "mean_absolute_difference_as_percent_of_the_mean_size": 6.2, "mean_absolute_difference_in_changes_between_members_as_percent_of_their_mean_size": 19.8}}}, {"quantity": "the formation energy at charge 0, in eV", "methods_and_checks": ["Plane-wave PAW DFT in our DFT code, in periodic amorphous cells of about 72 metal atoms that a learned potential quenched and r²SCAN relaxed. r²SCAN found the structures, and the hybrids are single points there. DD-PBE0 has 1/ε∞ of exact exchange, and HISS is a double range-separated hybrid. Each site is an O that was chosen beside its cell's widest void. \"HSE06, relaxed\" is no single point, but has each structure converged again in HSE06. At each charge DFT relaxed starting structures about the site. Where a first round of those gave a form of the wanted sort, with an even number of electrons, a learned potential proposed more. The lowest form of that sort was taken, which needn't be the lowest in the cell. Where hops were searched, it then settled, step by step, into any lower minimum that it reaches with its charge kept, either over less than 0.2 eV or, if that minimum is no hop away, by a way no higher than its lowest hop. The film wasn't annealed about it. Only whole, neutral N₂ was searched. The first starts lay within about 3.5 Å of the chosen O, and were followed wherever they relaxed to. No dispersion correction was added, which would lower a molecule's energy in the film. Its turning and rattling are treated as harmonic vibrations, which is crude in a wide void. A formation energy counts from the free molecule at rest. A site that has no such form, as one that traps nothing, has no value. At 30 sites of ten such defects in three compositions, r²SCAN's search was repeated with up to twice the starts and other random shakes. Of their 55 forms, 51 kept their energy within 0.05 eV. The other four differed by 0.3 to 0.5 eV (20 to 35% of r²SCAN's mean gap), two each way, so a search can miss a lower form. In cells four times as large, relaxed again in r²SCAN at the lower cutoff and with no new search, 55 formation energies moved by 0.13 eV, and 39 levels by 0.12 (root mean squares; both about 9% of that gap). Those of charged added O, of two holes and of two trapped electrons moved by up to 0.5. At the same structures, 16 r²SCAN levels differed in VASP by 0.04 eV, and 47 formation energies by 0.08 (root mean squares; 3 and 6% of that gap). No energy or level of this defect in an amorphous film was compared with a measurement, so those and their trends with composition are unchecked."], "members": [{"member": "cell 1, site 76", "r²SCAN": 1.0, "HSE06": 1.41, "DD-PBE0": 1.37, "HISS": 1.27, "HSE06, relaxed": 1.41}, {"member": "cell 2, site 97", "r²SCAN": 1.07, "HSE06": 1.47, "DD-PBE0": 1.43, "HISS": 1.34, "HSE06, relaxed": 1.46}, {"member": "cell 3, site 99", "note": "A form of it settled lower while its hops were searched.", "r²SCAN": 0.97, "HSE06": 1.24, "DD-PBE0": 1.18, "HISS": 0.96, "HSE06, relaxed": 1.24}, {"member": "cell 4, site 149", "r²SCAN": 0.13, "HSE06": 0.44, "DD-PBE0": 0.42, "HISS": 0.34, "HSE06, relaxed": 0.44}, {"member": "cell 5, site 74", "note": "A form of it settled lower while its hops were searched.", "r²SCAN": 0.64, "HSE06": 0.99, "DD-PBE0": 0.93, "HISS": 0.77, "HSE06, relaxed": 0.99}, {"member": "cell 6, site 114", "r²SCAN": 0.1, "HSE06": 0.34, "DD-PBE0": 0.29, "HISS": 0.1, "HSE06, relaxed": 0.34}, {"member": "cell 7, site 131", "r²SCAN": 0.73, "HSE06": 1.12, "DD-PBE0": 1.09, "HISS": 1.09, "HSE06, relaxed": 1.12}, {"member": "cell 8, site 142", "r²SCAN": 1.1, "HSE06": 1.54, "DD-PBE0": 1.51, "HISS": 1.47, "HSE06, relaxed": 1.53}], "agreement": {"margin": 0.05, "all methods": {"on_each_member's_sign": {"agree": 8, "disagree": 0}, "on_each_pair's_order": {"agree": 23, "disagree": 1, "too_close_to_tell": 4}}, "HSE06 against r²SCAN": {"on_each_member's_sign": {"agree": 8, "disagree": 0}, "on_each_pair's_order": {"agree": 25, "disagree": 0, "too_close_to_tell": 3}, "mean_difference": 0.351, "mean_absolute_difference_as_percent_of_the_mean_size": 49.0, "mean_absolute_difference_in_changes_between_members_as_percent_of_their_mean_size": 18.5}, "DD-PBE0 against r²SCAN": {"on_each_member's_sign": {"agree": 8, "disagree": 0}, "on_each_pair's_order": {"agree": 25, "disagree": 0, "too_close_to_tell": 3}, "mean_difference": 0.31, "mean_absolute_difference_as_percent_of_the_mean_size": 43.2, "mean_absolute_difference_in_changes_between_members_as_percent_of_their_mean_size": 20.1}, "HISS against r²SCAN": {"on_each_member's_sign": {"agree": 8, "disagree": 0}, "on_each_pair's_order": {"agree": 24, "disagree": 1, "too_close_to_tell": 3}, "mean_difference": 0.2, "mean_absolute_difference_as_percent_of_the_mean_size": 28.2, "mean_absolute_difference_in_changes_between_members_as_percent_of_their_mean_size": 37.9}, "HSE06, relaxed against r²SCAN": {"on_each_member's_sign": {"agree": 8, "disagree": 0}, "on_each_pair's_order": {"agree": 24, "disagree": 0, "too_close_to_tell": 4}, "mean_difference": 0.349, "mean_absolute_difference_as_percent_of_the_mean_size": 48.6, "mean_absolute_difference_in_changes_between_members_as_percent_of_their_mean_size": 17.7}}}]}